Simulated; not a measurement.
{"formula": "BaGeOF4", "space_group": "Pbcm", "property": "elastic stiffness", "method": {"name": "r²SCAN, from the stresses under strains of about 1% with the atoms relaxed, at 0 K", "program": "dft", "known_error": "In our tests of r²SCAN on semiconductors and insulators without moments, the bulk modulus was typically 6% from the measured one (167 crystals), and the shear modulus 4%, mostly too high (57)."}, "notes": ["The constants are the independent ones, in Voigt's notation, with x along a and y in the plane of a and b.", "The first three moduli are a polycrystal's, as Hill's means of Reuss's and Voigt's bounds, and they give the sound speeds and the Debye temperature. The hydrostatic bulk modulus is a single crystal's, in the limit of zero pressure. The minimum conductivity is Cahill's estimate of what vibrations alone would carry in the same solid fully disordered, at high temperature, and isn't the crystal's.", "An elastically stable crystal can still have unstable vibrations.", "The remaining notes are on the crystal's structure and ground state.", "The gap of a halide in r²SCAN is typically 25 to 35% too narrow, by our tests."], "values": {"bulk_modulus_GPa": 69.8, "shear_modulus_GPa": 27.7, "young_modulus_GPa": 73.4, "poisson_ratio": 0.32, "elastically_stable": true, "elastic_constants_GPa": {"C11": 79.6, "C12": 50.6, "C13": 47.8, "C22": 147, "C23": 35.0, "C33": 158, "C44": 32.4, "C55": 11.4, "C66": 30.9}, "density_g_per_cm3": 5.31, "hydrostatic_bulk_modulus_GPa": 67.3, "bulk_modulus_bounds_GPa": [67.3, 72.4], "shear_modulus_bounds_GPa": [23.7, 31.7], "universal_anisotropy_index": 1.8, "bulk_over_shear_modulus": 2.52, "young_moduli_along_x_y_z_GPa": [53.7, 115, 129], "linear_compressibilities_along_x_y_z_per_TPa": [8.84, 3.04, 2.99], "longitudinal_sound_speed_km_per_s": 4.48, "transverse_sound_speed_km_per_s": 2.28, "mean_sound_speed_km_per_s": 2.56, "debye_temperature_K": 320, "minimum_lattice_thermal_conductivity_W_per_m_K": 0.89}, "structure": {"cell": {"a": 5.304, "b": 13.34, "c": 5.34}, "sites": [["Ba", "4d", 0.2362, 0.1008, 0.25], ["Ge", "4d", 0.1994, 0.8234, 0.25], ["O", "4c", 0.941, 0.25, 0], ["F", "4d", 0.0809, 0.4093, 0.25], ["F", "4d", 0.4902, 0.2689, 0.25], ["F", "8e", 0.321, 0.5837, 0.517]], "relaxed_in": "r²SCAN", "starting_structure": "a guess, made by putting other elements into another crystal's structure, and relaxing or resizing it with learned potentials"}, "ground_state": {"method": "r²SCAN", "program": "dft", "energy_above_hull_meV_per_atom": 0, "magnetic_order": "none"}, "run_times": {"this_property": ["r²SCAN relaxation in a fixed cell for the elastic constants, 7 runs (28 atoms, 60 k-points): from 12 s (2 steps) to 31 s (6 steps) on 16 vCPUs, summing to 2.8 min."]}}